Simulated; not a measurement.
{"material": "Im-3m Fe(110) on P6₃/mmc MoSe₂(0001)", "family": "metals on semiconductors and insulators", "design": {"substrate": "MoSe2", "film": "Fe", "fit": 1}, "method": "One abrupt interface between two stoichiometric slabs in vacuum, at 0 K, with the film strained to the substrate. Each crystal was relaxed beforehand in r²SCAN+rVV10 in VASP. The learned potential PET-MAD ranked its faces and endings, and with D3 chose the arrangement, and but for a ferromagnet set the film's thinning and inner displacements and each slab's far face, which DFT holds as they are. r²SCAN+rVV10 in our DFT code (PAW, 480 eV, dipole correction) relaxed up to 6 Å on each side of the interface, and the same atoms of each slab alone, for up to three pairs of endings. The values are those of the pair with the highest work of separation less what its two cuts cost in the potential. Band edges are those of the unstrained bulk crystals in HSE06, plus any spin–orbit shift from r²SCAN in VASP, lined up by the atoms' potentials in each slab's middle, and followed to the interface along any field there.", "check_against_measurements": {"summary": "The barriers were compared with published measurements on 249 pairs, whatever face was measured and with a pair's two barriers related by its measured gap, and were 0.45 eV off for electrons and 0.53 for holes (root mean square), with the largest misses on wide gaps. Their differences between two substrates under one metal beat predicting none, though for electrons only narrowly without the gaps of over 5 eV, but those between two metals on one substrate didn't: they were 0.44 eV off against 0.38, though 70% of those measured at 0.2 eV or more had the right sign. The works were compared with those of 62 pairs, mostly from liquid drops on ceramics or glass and then raised by 28% (the median by which the solid metals' calculated surface energies exceed their liquids' measured surface tensions), and were 0.76 J/m² too high on average, most of all on nitrides, SiC and diamond, and their differences were worse than predicting none (1.04 against 0.54 J/m²). The dipole is unchecked. Where two metals' barriers were calculated to differ by 0.65 eV or more, the measured difference was typically a third of that, so a ranking of metals is the calculation's, and may not hold in real contacts. The 25 electron barriers that were calculated at 0.6 eV or less, with 1.5 eV or more for holes, were 0.5 eV too low on average. About a fifth of the library was added after this comparison: most of its magnets, ordered alloys and semimetals, every crystal of over 24 atoms, and those with Pr, Nd or a noble gas. Eleven electron barriers with those metals, seven of them Cr's, were then 0.77 eV off, or 0.43 without Cr on BN, which was 2.2 eV too low. Three more were stopped unfinished.", "properties": {"electron barrier": {"bar": "missed, with an error in a change of substrate of 0.63 eV, against a bar of 0.40 and 1.31 for predicting no change", "least_change_taken_as_resolved": "0.65 eV"}, "hole barrier": {"bar": "missed, with an error in a change of substrate of 0.80 eV, against a bar of 0.40 and 1.71 for predicting no change", "least_change_taken_as_resolved": "0.8 eV"}}, "failed": {"a barrier's change between two metals on one substrate": "an error of 0.44 eV, against a bar of 0.40 and 0.38 for predicting no change", "work of separation": "an error in a change of 1.04 J/m², against a bar of 0.45 and 0.54 for predicting no change"}}, "known_limit": "Against measurements of liquid metals on crystals with a gap, this method's works of separation did worse than predicting no change. They are those of ideal, clean faces, and can be many times the measured ones, above all on diamond, SiC and nitrides.", "warnings": ["Nothing tests whether the two crystals would react, or whether this interface could be grown. Other faces, endings or oxygen contents can give very different values."], "substrate": {"formula": "MoSe2", "space_group": "P6_3/mmc", "lattice_lengths_A": [3.31, 3.31, 13.126], "face": "(0001)", "cells_in_the_ending": 1, "outer_planes_before_relaxing": "Se, Mo at 1.7 Å", "hse06_gap_eV": 1.4, "spin_orbit_coupling_included": true, "bare_ionisation_energy_eV": 5.4, "bare_electron_affinity_eV": 4.0}, "film": {"formula": "Fe", "space_group": "Im-3m", "lattice_lengths_A": [2.855, 2.855, 2.855], "face": "(110)", "cells_in_the_ending": 1, "outer_planes_before_relaxing": "Fe, Fe at 2.0 Å", "bare_work_function_eV": 4.9}, "fit": "8 cells of Fe(110) on 5 of MoSe₂(0001), with [001] along [1-100], in 47.4 Å² and 108 atoms; the film is strained by +2.5% and +0.4% in the plane and −1.6% along its normal", "values": {"electron_barrier_eV": 0.58, "hole_barrier_eV": 0.82, "work_of_separation_J_per_m2": 1.35, "shortest_distance_across_A": 2.37, "interface_dipole_eV": 0.32}, "standard_errors": {}, "definitions": {"electron_barrier_eV": "The substrate's conduction edge less the Fermi level.", "hole_barrier_eV": "The Fermi level less the substrate's valence edge.", "work_of_separation_J_per_m2": "The energy to part the interface into two relaxed slabs, with the film still strained.", "shortest_distance_across_A": "The shortest distance between an atom of the substrate and one of the film.", "interface_dipole_eV": "How far joining raises the film's levels against the substrate's, from where a common vacuum level puts them."}, "search": ["the learned potential PET-MAD, with D3's dispersion, relaxed 32 placings, and has a work of separation of 2.08 J/m² for this one", "MoSe₂ ends, before relaxing and in one cell of its face, in Se, Mo at 1.7 Å", "the potential has no spin, and was given Cr in place of Fe", "in the search, ferromagnetic Fe kept its bulk's structure throughout"], "other_endings": [], "bonding": "shortest distance across 2.37 Å (Fe–Se, the film's atom first); contacts within 1.17 times their covalent radii and 0.7 Å of both atoms' shortest: Fe–Se 23.2 per nm² at 2.37–2.93 Å", "structure": {"cell_A": [[0.0, 5.733, 0.0], [-8.275, -2.867, 0.0], [0.0, 0.0, 50.4]], "symbols": "Se Mo Se Se Mo Se Se Mo Se Se Mo Se Se Mo Se Se Mo Se Se Mo Se Se Mo Se Se Mo Se Se Mo Se Se Mo Se Se Mo Se Se Mo Se Se Mo Se Se Mo Se Se Mo Se Se Mo Se Se Mo Se Se Mo Se Se Mo Se Fe Fe Fe Fe Fe Fe Fe Fe Fe Fe Fe Fe Fe Fe Fe Fe Fe Fe Fe Fe Fe Fe Fe Fe Fe Fe Fe Fe Fe Fe Fe Fe Fe Fe Fe Fe Fe Fe Fe Fe Fe Fe Fe Fe Fe Fe Fe Fe", "substrate_atoms": 60, "positions_from_the_learned_potential_A": [[-4.96, 0.96, 7.6], [-6.62, 1.91, 9.26], [-4.96, 0.95, 10.91], [-6.62, 1.91, 14.19], [-4.96, 0.96, 15.85], [-6.62, 1.91, 17.51], [-4.96, 0.96, 20.75], [-6.62, 1.91, 22.41], [-4.96, 0.96, 24.07], [-6.63, 1.91, 27.25], [-4.99, 0.96, 28.9], [-6.61, 1.9, 30.82], [-1.65, 0.96, 7.6], [-3.31, 1.91, 9.26], [-1.65, 0.95, 10.91], [-3.31, 1.91, 14.19], [-1.66, 0.96, 15.85], [-3.31, 1.91, 17.51], [-1.66, 0.96, 20.75], [-3.31, 1.91, 22.41], [-1.66, 0.96, 24.07], [-3.31, 1.9, 27.28], [-1.7, 0.89, 28.93], [-3.33, 1.92, 30.59], [-3.31, 3.82, 7.6], [-4.96, -0.96, 9.26], [-3.31, 3.82, 10.91], [-4.96, -0.96, 14.19], [-3.31, 3.82, 15.85], [-4.96, -0.96, 17.51], [-3.31, 3.82, 20.75], [-4.96, -0.96, 22.41], [-3.31, 3.82, 24.07], [-4.96, -0.97, 27.28], [-3.29, 3.83, 28.9], [-4.94, -0.95, 30.59], [-6.62, -1.91, 7.6], [-8.27, -0.96, 9.26], [-6.62, -1.91, 10.91], [0.0, 1.91, 14.19], [-6.62, -1.91, 15.85], [0.0, 1.91, 17.51], [-6.62, -1.91, 20.75], [0.0, 1.91, 22.41], [-6.62, -1.91, 24.07], [-8.27, -0.95, 27.35], [-6.58, -1.98, 28.93], [-8.27, -0.94, 30.5], [-8.27, 0.96, 7.6], [-1.65, 4.78, 9.26], [-8.27, 0.95, 10.91], [-1.66, 4.78, 14.19], [0.0, 3.82, 15.85], [-1.66, 4.78, 17.51], [0.0, 3.82, 20.75], [-1.66, 4.78, 22.41], [0.0, 3.82, 24.07], [-1.65, 4.77, 27.26], [-8.27, 1.06, 28.94], [-1.67, 4.77, 30.82], [-2.07, 1.95, 42.8], [-2.07, 3.39, 40.81], [-2.07, 1.95, 38.82], [-2.07, 3.39, 36.84], [-2.07, 1.95, 34.85], [-2.07, 3.39, 32.86], [-8.27, -2.35, 42.8], [-8.27, -0.91, 40.81], [-8.27, -2.35, 38.82], [-8.27, -0.91, 36.84], [-8.27, -2.35, 34.85], [-8.27, -0.91, 32.86], [-4.14, 0.52, 42.8], [-4.14, 1.95, 40.81], [-4.14, 0.52, 38.82], [-4.14, 1.95, 36.84], [-4.14, 0.52, 34.85], [-4.14, 1.95, 32.86], [-2.07, 4.82, 42.8], [-2.07, 0.52, 40.81], [-2.07, 4.82, 38.82], [-2.07, 0.52, 36.84], [-2.07, 4.82, 34.85], [-2.07, 0.52, 32.86], [-8.27, 0.52, 42.8], [-8.27, 1.95, 40.81], [-8.27, 0.52, 38.82], [-8.27, 1.95, 36.84], [-8.27, 0.52, 34.85], [-8.27, 1.95, 32.86], [-6.2, -0.91, 42.8], [-6.2, 0.52, 40.81], [-6.2, -0.91, 38.82], [-6.2, 0.52, 36.84], [-6.2, -0.91, 34.85], [-6.2, 0.52, 32.86], [-4.14, 3.39, 42.8], [-4.14, -0.91, 40.81], [-4.14, 3.39, 38.82], [-4.14, -0.91, 36.84], [-4.14, 3.39, 34.85], [-4.14, -0.91, 32.86], [-6.2, 1.95, 42.8], [-6.2, 3.39, 40.81], [-6.2, 1.95, 38.82], [-6.2, 3.39, 36.84], [-6.2, 1.95, 34.85], [-6.2, 3.39, 32.86]], "relaxed_positions_A": [[-4.96, 0.96, 7.6], [-6.62, 1.91, 9.26], [-4.96, 0.95, 10.91], [-6.62, 1.91, 14.19], [-4.96, 0.96, 15.85], [-6.62, 1.91, 17.51], [-4.96, 0.96, 20.75], [-6.62, 1.91, 22.41], [-4.96, 0.96, 24.07], [-6.62, 1.91, 27.25], [-4.96, 0.97, 28.9], [-6.63, 1.9, 30.64], [-1.65, 0.96, 7.6], [-3.31, 1.91, 9.26], [-1.65, 0.95, 10.91], [-3.31, 1.91, 14.19], [-1.66, 0.96, 15.85], [-3.31, 1.91, 17.51], [-1.66, 0.96, 20.75], [-3.31, 1.91, 22.41], [-1.66, 0.96, 24.07], [-3.31, 1.92, 27.25], [-1.65, 0.96, 28.9], [-3.31, 1.92, 30.58], [-3.31, 3.82, 7.6], [-4.96, -0.96, 9.26], [-3.31, 3.82, 10.91], [-4.96, -0.96, 14.19], [-3.31, 3.82, 15.85], [-4.96, -0.96, 17.51], [-3.31, 3.82, 20.75], [-4.96, -0.96, 22.41], [-3.31, 3.82, 24.07], [-4.97, -0.95, 27.25], [-3.32, 3.83, 28.9], [-4.97, -0.94, 30.58], [-6.62, -1.91, 7.6], [-8.27, -0.96, 9.26], [-6.62, -1.91, 10.91], [0.0, 1.91, 14.19], [-6.62, -1.91, 15.85], [0.0, 1.91, 17.51], [-6.62, -1.91, 20.75], [0.0, 1.91, 22.41], [-6.62, -1.91, 24.07], [-8.28, -0.95, 27.24], [-6.63, -1.91, 28.9], [-8.28, -0.94, 30.56], [-8.27, 0.96, 7.6], [-1.65, 4.78, 9.26], [-8.27, 0.95, 10.91], [-1.66, 4.78, 14.19], [0.0, 3.82, 15.85], [-1.66, 4.78, 17.51], [0.0, 3.82, 20.75], [-1.66, 4.78, 22.41], [0.0, 3.82, 24.07], [-1.66, 4.78, 27.25], [-8.28, 0.96, 28.89], [-1.64, 4.77, 30.64], [-2.07, 1.95, 42.86], [-2.07, 3.38, 40.87], [-2.07, 1.95, 38.88], [-2.07, 3.38, 36.88], [-2.06, 1.95, 34.88], [-2.06, 3.37, 32.88], [-8.27, -2.35, 42.86], [-8.27, -0.92, 40.87], [-8.27, -2.35, 38.88], [-8.27, -0.92, 36.88], [-8.27, -2.36, 34.88], [-8.27, -0.92, 32.93], [-4.14, 0.52, 42.86], [-4.14, 1.95, 40.87], [-4.14, 0.52, 38.88], [-4.13, 1.95, 36.88], [-4.14, 0.52, 34.88], [-4.1, 1.94, 32.91], [-2.07, 4.82, 42.86], [-2.07, 0.52, 40.87], [-2.07, 4.82, 38.88], [-2.07, 0.52, 36.88], [-2.07, 4.82, 34.87], [-2.07, 0.52, 32.83], [-8.27, 0.52, 42.86], [-8.27, 1.95, 40.87], [-8.27, 0.52, 38.88], [-8.27, 1.95, 36.89], [-8.27, 0.52, 34.89], [-8.27, 1.94, 32.89], [-6.21, -0.92, 42.86], [-6.21, 0.52, 40.87], [-6.21, -0.92, 38.88], [-6.21, 0.52, 36.88], [-6.21, -0.92, 34.88], [-6.22, 0.51, 32.88], [-4.14, 3.38, 42.86], [-4.14, -0.92, 40.87], [-4.14, 3.38, 38.88], [-4.14, -0.92, 36.88], [-4.14, 3.38, 34.88], [-4.17, -0.93, 32.91], [-6.21, 1.95, 42.86], [-6.21, 3.38, 40.87], [-6.21, 1.95, 38.88], [-6.21, 3.38, 36.88], [-6.2, 1.95, 34.87], [-6.2, 3.39, 32.84]], "largest_force_eV_per_A": 0.057}, "run_times": ["structure search with the learned potential PET-MAD and D3 (108 atoms): 139 s on 16 vCPUs (AMD EPYC).", "r²SCAN+rVV10 potentials and edges of a bulk crystal in our DFT code (6 atoms): 5 s on 16 vCPUs (AMD EPYC).", "HSE06 band edges of a bulk crystal in our DFT code (6 atoms): 9 s on 16 vCPUs (AMD EPYC).", "r²SCAN+rVV10 relaxation of a slab in our DFT code, 3 runs (48 to 108 atoms): 62 to 1,757 s each on 16 vCPUs (AMD EPYC).", "r²SCAN+rVV10 single point of a slab in our DFT code (108 atoms): 788 s on 60 vCPUs (AMD EPYC).", "r²SCAN+rVV10 single point of a slab in our DFT code, 2 runs (48 to 60 atoms): 105 to 166 s each on 16 vCPUs (AMD EPYC, Intel Xeon)."]}